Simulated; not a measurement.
{"material": "Fm-3m CoSi₂(110) on P4/nmm CaHI(001)", "family": "metals on semiconductors and insulators", "design": {"substrate": "CaHI", "film": "CoSi2", "fit": 1}, "method": "One abrupt interface between two stoichiometric slabs in vacuum, at 0 K, with the film strained to the substrate. Indices are on the axes of each space group's standard setting. Each crystal was relaxed beforehand in r²SCAN+rVV10 in VASP. The learned potential PET-MAD ranked its faces and endings, and with D3 chose the arrangement, and but for magnetic metals and some other magnets set the film's thinning and inner displacements and each slab's far face, which DFT holds as they are. r²SCAN+rVV10 in our DFT code (PAW, 480 eV, dipole correction) relaxed up to 6 Å on each side of the interface, and the same atoms of each slab alone, for up to three pairs of endings. The values are those of the pair with the highest work of separation less the cost of its two cuts, which is the potential's less what the bare slabs gain in DFT. Band edges are those of the unstrained bulk crystals in HSE06, plus any spin–orbit shift from r²SCAN in VASP, lined up by the atoms' potentials in each slab's middle, and followed to the interface along any field there.", "check_against_measurements": {"summary": "The barriers were compared with published measurements on 249 pairs, whatever face was measured and with a pair's two barriers related by its measured gap, and were 0.45 eV off for electrons and 0.53 for holes (root mean square), with the largest misses on wide gaps. Their differences between two substrates under one metal beat predicting none, though for electrons only narrowly without the gaps of over 5 eV, but those between two metals on one substrate didn't: they were 0.44 eV off against 0.38, though 70% of those measured at 0.2 eV or more had the right sign. The works were compared with those of 62 pairs, mostly from liquid drops on ceramics or glass and then raised by 28% (the median by which the solid metals' calculated surface energies exceed their liquids' measured surface tensions), and were 0.76 J/m² too high on average, most of all on nitrides, SiC and diamond, and their differences were worse than predicting none (1.04 against 0.54 J/m²). The dipole is unchecked. Where two metals' barriers were calculated to differ by 0.65 eV or more, the measured difference was typically a third of that, so a ranking of metals is the calculation's, and may not hold in real contacts. The 25 electron barriers that were calculated at 0.6 eV or less, with 1.5 eV or more for holes, were 0.5 eV too low on average. About a fifth of the library was added after this comparison: most of its magnets, ordered alloys and semimetals, every crystal of over 24 atoms, and those with Pr, Nd or a noble gas. Eleven electron barriers with those metals, seven of them Cr's, were then 0.77 eV off, or 0.43 without Cr on BN, which was 2.2 eV too low. Three more were stopped unfinished.", "properties": {"electron barrier": {"bar": "missed, with an error in a change of substrate of 0.63 eV, against a bar of 0.40 and 1.31 for predicting no change", "least_change_taken_as_resolved": "0.65 eV"}, "hole barrier": {"bar": "missed, with an error in a change of substrate of 0.80 eV, against a bar of 0.40 and 1.71 for predicting no change", "least_change_taken_as_resolved": "0.8 eV"}}, "failed": {"a barrier's change between two metals on one substrate": "an error of 0.44 eV, against a bar of 0.40 and 0.38 for predicting no change", "work of separation": "an error in a change of 1.04 J/m², against a bar of 0.45 and 0.54 for predicting no change"}}, "known_limit": "Against measurements of liquid metals on crystals with a gap, this method's works of separation did worse than predicting no change. They are those of ideal, clean faces, and can be many times the measured ones, above all on diamond, SiC and nitrides.", "warnings": ["Nothing tests how far the two crystals would react in time, or whether this interface could be grown. Other faces, endings or oxygen contents can give very different values."], "substrate": {"formula": "CaHI", "space_group": "P4/nmm", "lattice_lengths_A": [4.012, 4.012, 8.758], "face": "(001)", "cells_in_the_ending": 1, "outer_planes_before_relaxing": "I, Ca at 1.6 Å, H₂ at 2.8 Å", "on_the_relaxed_bare_face": "each element's outermost atom lies at a depth of 0.0 Å for I, 1.6 Å for Ca and 2.8 Å for H", "hse06_gap_eV": 3.91, "r2scan_rvv10_gap_without_spin_orbit_coupling_eV": 3.6, "spin_orbit_coupling_included": true, "bare_ionisation_energy_eV": 6.61, "bare_electron_affinity_eV": 2.7}, "film": {"formula": "CoSi2", "space_group": "Fm-3m", "lattice_lengths_A": [5.308, 5.308, 5.308], "face": "(110)", "cells_in_the_ending": 1, "outer_planes_before_relaxing": "CoSi₂, CoSi₂ at 1.9 Å", "on_the_relaxed_bare_face": "each element's outermost atom lies at a depth of 0.0 Å for Co and 0.0 Å for Si", "note": "The lattice lengths are the unstrained crystal's, and the bare levels the strained film's.", "bare_work_function_eV": 5.07}, "fit": "5 cells of CoSi₂(110) on 6 of CaHI(001), with [1-11] along [120], in 96.6 Å² and 213 atoms; the film is strained by +1.4% and −4.4% in the plane and +1.2% along its normal", "values": {"electron_barrier_eV": 1.91, "hole_barrier_eV": 2.01, "work_of_separation_J_per_m2": 0.28, "shortest_distance_across_A": 3.16, "interface_dipole_eV": 0.46}, "standard_errors": {}, "definitions": {"electron_barrier_eV": "The substrate's conduction edge less the Fermi level.", "hole_barrier_eV": "The Fermi level less the substrate's valence edge.", "work_of_separation_J_per_m2": "The energy to part the interface into two relaxed slabs, with the film still strained.", "shortest_distance_across_A": "The shortest distance between an atom of the substrate and one of the film.", "interface_dipole_eV": "How far joining raises the film's levels against the substrate's, from where a common vacuum level puts them."}, "search": ["the learned potential PET-MAD, with D3's dispersion, relaxed 32 placings, and has a work of separation of 0.26 J/m² for this one", "CaHI ends, before relaxing and in one cell of its face, in I, Ca at 1.6 Å, H₂ at 2.8 Å", "CoSi₂ ends, before relaxing and in one cell of its face, in CoSi₂, CoSi₂ at 1.9 Å"], "other_endings": [], "bonding": "shortest distance across 3.16 Å (Co–I, the film's atom first); contacts within 1.17 times their covalent radii and 0.7 Å of both atoms' shortest: none", "structure": {"cell_A": [[4.012, 8.023, 0.0], [-8.023, 8.023, 0.0], [0.0, 0.0, 51.2]], "symbols": "I Ca H H Ca I I Ca H H Ca I I Ca H H Ca I I Ca H H Ca I I Ca H H Ca I I Ca H H Ca I I Ca H H Ca I I Ca H H Ca I I Ca H H Ca I I Ca H H Ca I I Ca H H Ca I I Ca H H Ca I I Ca H H Ca I I Ca H H Ca I I Ca H H Ca I I Ca H H Ca I I Ca H H Ca I I Ca H H Ca I Co Si Si Co Si Si Co Si Si Co Si Si Co Si Si Co Si Si Co Si Si Co Si Si Co Si Si Co Si Si Co Si Si Co Si Si Co Si Si Co Si Si Co Si Si Co Si Si Co Si Si Co Si Si Co Si Si Co Si Si Co Si Si Co Si Si Co Si Si Co Si Si Co Si Si Co Si Si Co Si Si Co Si Si Co Si Si Co Si Si Co Si Si Co Si Si Co Si Si Co Si Si Co Si Si", "substrate_atoms": 108, "positions_from_the_learned_potential_A": [[-2.0, 4.01, 6.64], [-4.01, 6.02, 8.23], [-4.01, 4.01, 9.45], [-2.01, 6.02, 9.45], [-2.01, 4.01, 10.66], [-4.01, 6.02, 12.23], [-2.01, 4.01, 15.41], [-4.01, 6.02, 16.99], [-4.01, 4.01, 18.2], [-2.01, 6.02, 18.2], [-2.01, 4.01, 19.42], [-4.01, 6.02, 20.99], [-2.01, 4.01, 24.17], [-4.01, 6.02, 25.74], [0.0, 12.02, 26.93], [-2.0, 6.01, 26.93], [-2.01, 4.0, 28.15], [-4.01, 6.01, 29.63], [-2.0, 8.02, 6.64], [-4.01, 10.03, 8.23], [-4.01, 8.02, 9.45], [-2.01, 10.03, 9.45], [-2.01, 8.02, 10.66], [-4.01, 10.03, 12.23], [-2.01, 8.02, 15.41], [-4.01, 10.03, 16.99], [-4.01, 8.02, 18.2], [-2.01, 10.03, 18.2], [-2.01, 8.02, 19.42], [-4.01, 10.03, 20.99], [-2.01, 8.02, 24.17], [-4.02, 10.03, 25.72], [-4.02, 8.04, 26.93], [-2.01, 10.03, 26.92], [-2.01, 8.03, 28.12], [-4.01, 10.02, 29.73], [-2.0, 12.03, 6.64], [-4.01, 14.04, 8.23], [-4.01, 12.03, 9.45], [-2.01, 14.04, 9.45], [-2.01, 12.03, 10.66], [-4.01, 14.04, 12.23], [-2.01, 12.03, 15.41], [-4.01, 14.04, 16.99], [-4.01, 12.03, 18.2], [-6.02, 6.02, 18.2], [-2.01, 12.03, 19.42], [-4.01, 14.04, 20.99], [-2.01, 12.03, 24.17], [-4.02, 14.04, 25.74], [-4.02, 12.02, 26.93], [-2.02, 14.05, 26.93], [-2.01, 12.02, 28.12], [-4.01, 14.03, 29.67], [-6.01, 8.02, 6.64], [0.0, 2.0, 8.23], [-8.02, 8.02, 9.45], [-6.02, 10.03, 9.45], [-6.02, 8.02, 10.66], [-0.0, 2.01, 12.23], [-6.02, 8.02, 15.41], [-0.0, 2.01, 16.99], [0.0, 0.0, 18.2], [-6.02, 10.03, 18.2], [-6.02, 8.02, 19.42], [-0.0, 2.01, 20.99], [-6.02, 8.02, 24.17], [-0.0, 2.01, 25.71], [-0.0, 0.03, 26.96], [-6.05, 10.03, 26.97], [-6.02, 8.03, 28.15], [-0.01, 1.99, 29.95], [-6.01, 12.03, 6.64], [0.0, 6.02, 8.23], [0.0, 4.01, 9.45], [2.0, 6.02, 9.45], [2.01, 4.01, 10.66], [0.0, 6.02, 12.23], [2.01, 4.01, 15.41], [0.0, 6.02, 16.99], [-0.0, 4.01, 18.2], [2.01, 6.02, 18.2], [2.01, 4.01, 19.42], [0.0, 6.02, 20.99], [2.01, 4.01, 24.17], [0.0, 6.01, 25.74], [0.0, 3.97, 26.96], [2.0, 6.02, 26.94], [-6.02, 12.02, 28.16], [0.0, 6.01, 29.67], [2.01, 8.02, 6.64], [0.0, 10.03, 8.23], [0.0, 8.02, 9.45], [2.0, 10.03, 9.45], [2.01, 8.02, 10.66], [0.0, 10.03, 12.23], [2.01, 8.02, 15.41], [0.0, 10.03, 16.99], [-0.0, 8.02, 18.2], [-2.01, 2.01, 18.2], [2.01, 8.02, 19.42], [0.0, 10.03, 20.99], [2.01, 8.02, 24.17], [0.0, 10.03, 25.72], [0.01, 8.03, 26.93], [-1.99, 2.0, 26.97], [2.0, 8.03, 28.16], [-0.01, 10.03, 29.73], [-0.04, 1.96, 44.56], [-2.28, 2.43, 44.5], [-3.41, 4.7, 44.5], [-2.85, 3.57, 42.59], [-1.87, 5.63, 42.67], [-0.61, 3.11, 42.67], [-0.04, 1.96, 40.77], [-2.26, 2.4, 40.73], [-3.43, 4.73, 40.73], [-2.84, 3.57, 38.86], [-1.86, 5.62, 38.86], [-0.61, 3.12, 38.86], [-0.04, 1.96, 36.93], [-2.26, 2.36, 37.02], [-3.41, 4.7, 36.99], [-2.81, 3.49, 35.17], [-1.92, 5.59, 35.09], [-0.6, 3.08, 35.0], [-0.03, 1.96, 33.06], [-2.28, 2.32, 33.22], [-3.3, 4.45, 33.17], [-2.45, 6.77, 44.56], [-4.68, 7.25, 44.5], [-5.82, 9.51, 44.5], [-5.25, 8.38, 42.59], [-4.28, 10.44, 42.67], [-3.02, 7.92, 42.67], [-2.44, 6.77, 40.77], [-4.67, 7.22, 40.73], [-5.83, 9.54, 40.73], [-5.25, 8.38, 38.86], [-4.27, 10.43, 38.86], [-3.02, 7.93, 38.86], [-2.46, 6.78, 36.96], [-4.68, 7.24, 36.99], [-5.84, 9.59, 37.02], [-5.28, 8.46, 35.17], [-4.27, 10.49, 35.04], [-3.08, 7.93, 35.08], [-2.7, 6.63, 33.22], [-4.79, 7.48, 33.17], [-5.81, 9.62, 33.22], [-4.85, 11.59, 44.56], [0.93, 4.04, 44.5], [-0.2, 6.3, 44.5], [0.36, 5.17, 42.59], [1.34, 7.24, 42.67], [-5.42, 12.74, 42.67], [-4.85, 11.59, 40.77], [0.95, 4.01, 40.73], [-0.22, 6.33, 40.73], [0.37, 5.17, 38.86], [1.35, 7.22, 38.86], [-5.43, 12.75, 38.86], [-4.83, 11.61, 36.95], [0.96, 4.0, 36.98], [-0.23, 6.32, 36.98], [0.33, 5.15, 35.12], [1.35, 7.18, 35.06], [-5.43, 12.79, 35.06], [-4.82, 11.69, 33.18], [0.94, 4.06, 33.2], [-0.36, 6.27, 33.23], [0.76, 8.38, 44.56], [-1.48, 8.85, 44.5], [-2.61, 11.12, 44.5], [-2.04, 9.98, 42.59], [-1.07, 12.05, 42.67], [0.19, 9.53, 42.67], [0.76, 8.38, 40.77], [-1.46, 8.82, 40.73], [-2.62, 11.15, 40.73], [-2.04, 9.99, 38.86], [-1.06, 12.04, 38.86], [0.19, 9.54, 38.86], [0.74, 8.36, 36.95], [-1.48, 8.83, 36.95], [-2.6, 11.14, 36.95], [-2.04, 9.98, 34.99], [-1.0, 12.04, 35.08], [0.19, 9.48, 35.04], [0.74, 8.27, 33.19], [-1.49, 8.59, 33.26], [-2.59, 11.38, 33.26], [-1.64, 13.19, 44.56], [-3.88, 13.66, 44.5], [3.01, 7.91, 44.5], [-4.45, 14.8, 42.59], [-7.49, 8.84, 42.67], [-6.23, 6.32, 42.67], [-1.64, 13.19, 40.77], [-3.87, 13.64, 40.73], [2.99, 7.94, 40.73], [-4.45, 14.8, 38.86], [-7.48, 8.83, 38.86], [-6.23, 6.33, 38.86], [-1.62, 13.19, 36.96], [-3.85, 13.65, 36.98], [2.98, 7.94, 36.98], [-4.41, 14.83, 35.12], [-7.49, 8.87, 35.0], [-6.18, 6.36, 35.09], [-1.38, 13.33, 33.22], [-3.73, 13.7, 33.23], [3.0, 7.89, 33.2]], "relaxed_positions_A": [[-2.0, 4.01, 6.64], [-4.01, 6.02, 8.23], [-4.01, 4.01, 9.45], [-2.01, 6.02, 9.45], [-2.01, 4.01, 10.66], [-4.01, 6.02, 12.23], [-2.01, 4.01, 15.41], [-4.01, 6.02, 16.99], [-4.01, 4.01, 18.2], [-2.01, 6.02, 18.2], [-2.01, 4.01, 19.42], [-4.01, 6.02, 20.99], [-2.01, 4.01, 24.17], [-4.01, 6.02, 25.74], [0.0, 12.02, 26.93], [-2.0, 6.01, 26.93], [-2.0, 4.0, 28.15], [-4.01, 6.02, 29.65], [-2.0, 8.02, 6.64], [-4.01, 10.03, 8.23], [-4.01, 8.02, 9.45], [-2.01, 10.03, 9.45], [-2.01, 8.02, 10.66], [-4.01, 10.03, 12.23], [-2.01, 8.02, 15.41], [-4.01, 10.03, 16.99], [-4.01, 8.02, 18.2], [-2.01, 10.03, 18.2], [-2.01, 8.02, 19.42], [-4.01, 10.03, 20.99], [-2.01, 8.02, 24.17], [-4.02, 10.03, 25.73], [-4.02, 8.03, 26.93], [-2.01, 10.03, 26.92], [-2.01, 8.03, 28.12], [-4.01, 10.04, 29.7], [-2.0, 12.03, 6.64], [-4.01, 14.04, 8.23], [-4.01, 12.03, 9.45], [-2.01, 14.04, 9.45], [-2.01, 12.03, 10.66], [-4.01, 14.04, 12.23], [-2.01, 12.03, 15.41], [-4.01, 14.04, 16.99], [-4.01, 12.03, 18.2], [-6.02, 6.02, 18.2], [-2.01, 12.03, 19.42], [-4.01, 14.04, 20.99], [-2.01, 12.03, 24.17], [-4.01, 14.04, 25.75], [-4.02, 12.03, 26.93], [-2.01, 14.05, 26.93], [-2.01, 12.03, 28.12], [-4.01, 14.05, 29.66], [-6.01, 8.02, 6.64], [0.0, 2.0, 8.23], [-8.02, 8.02, 9.45], [-6.02, 10.03, 9.45], [-6.02, 8.02, 10.66], [0.0, 2.01, 12.23], [-6.02, 8.02, 15.41], [0.0, 2.01, 16.99], [0.0, 0.0, 18.2], [-6.02, 10.03, 18.2], [-6.02, 8.02, 19.42], [0.0, 2.01, 20.99], [-6.02, 8.02, 24.17], [-0.0, 2.0, 25.7], [-0.0, 0.03, 26.96], [-6.05, 10.03, 26.95], [-6.02, 8.04, 28.15], [-0.01, 2.0, 29.89], [-6.01, 12.03, 6.64], [0.0, 6.02, 8.23], [0.0, 4.01, 9.45], [2.0, 6.02, 9.45], [2.01, 4.01, 10.66], [0.0, 6.02, 12.23], [2.01, 4.01, 15.41], [0.0, 6.02, 16.99], [0.0, 4.01, 18.2], [2.01, 6.02, 18.2], [2.01, 4.01, 19.42], [0.0, 6.02, 20.99], [2.01, 4.01, 24.17], [0.0, 6.01, 25.75], [-0.0, 3.98, 26.96], [2.01, 6.02, 26.94], [-6.02, 12.02, 28.15], [0.0, 6.01, 29.66], [2.01, 8.02, 6.64], [0.0, 10.03, 8.23], [0.0, 8.02, 9.45], [2.0, 10.03, 9.45], [2.01, 8.02, 10.66], [0.0, 10.03, 12.23], [2.01, 8.02, 15.41], [0.0, 10.03, 16.99], [0.0, 8.02, 18.2], [-2.01, 2.01, 18.2], [2.01, 8.02, 19.42], [0.0, 10.03, 20.99], [2.01, 8.02, 24.17], [0.0, 10.03, 25.73], [0.01, 8.03, 26.93], [-1.98, 2.0, 26.95], [2.01, 8.03, 28.15], [-0.01, 10.02, 29.69], [-0.04, 1.96, 44.6], [-2.28, 2.43, 44.54], [-3.41, 4.7, 44.54], [-2.84, 3.57, 42.63], [-1.87, 5.63, 42.71], [-0.61, 3.11, 42.71], [-0.04, 1.96, 40.81], [-2.26, 2.41, 40.77], [-3.42, 4.73, 40.77], [-2.84, 3.57, 38.9], [-1.86, 5.62, 38.9], [-0.61, 3.12, 38.9], [-0.03, 1.96, 36.97], [-2.25, 2.38, 37.03], [-3.42, 4.72, 37.01], [-2.82, 3.52, 35.19], [-1.91, 5.59, 35.1], [-0.61, 3.09, 35.03], [-0.02, 1.97, 33.05], [-2.28, 2.39, 33.23], [-3.32, 4.53, 33.2], [-2.44, 6.78, 44.6], [-4.68, 7.25, 44.54], [-5.82, 9.51, 44.54], [-5.25, 8.38, 42.63], [-4.27, 10.45, 42.71], [-3.01, 7.92, 42.71], [-2.44, 6.78, 40.81], [-4.67, 7.22, 40.77], [-5.83, 9.54, 40.77], [-5.25, 8.38, 38.9], [-4.27, 10.43, 38.9], [-3.02, 7.93, 38.9], [-2.45, 6.77, 36.99], [-4.67, 7.23, 37.01], [-5.83, 9.58, 37.03], [-5.26, 8.43, 35.19], [-4.27, 10.47, 35.06], [-3.05, 7.93, 35.09], [-2.62, 6.68, 33.19], [-4.77, 7.42, 33.2], [-5.8, 9.55, 33.23], [-4.85, 11.59, 44.6], [0.93, 4.04, 44.54], [-0.2, 6.31, 44.54], [0.37, 5.17, 42.63], [1.34, 7.24, 42.71], [-5.42, 12.74, 42.71], [-4.85, 11.59, 40.81], [0.95, 4.01, 40.77], [-0.21, 6.33, 40.77], [0.37, 5.17, 38.9], [1.35, 7.22, 38.9], [-5.43, 12.75, 38.9], [-4.84, 11.62, 36.99], [0.95, 4.01, 36.99], [-0.22, 6.33, 36.99], [0.34, 5.17, 35.09], [1.35, 7.2, 35.07], [-5.43, 12.77, 35.07], [-4.83, 11.63, 33.17], [0.97, 4.02, 33.25], [-0.34, 6.38, 33.28], [0.77, 8.38, 44.6], [-1.47, 8.85, 44.54], [-2.61, 11.12, 44.54], [-2.04, 9.99, 42.63], [-1.07, 12.05, 42.71], [0.2, 9.53, 42.71], [0.77, 8.38, 40.81], [-1.46, 8.83, 40.77], [-2.62, 11.15, 40.77], [-2.04, 9.99, 38.9], [-1.06, 12.04, 38.9], [0.19, 9.54, 38.9], [0.77, 8.36, 36.99], [-1.46, 8.82, 36.99], [-2.62, 11.15, 36.99], [-2.04, 9.99, 35.11], [-1.02, 12.04, 35.09], [0.19, 9.51, 35.07], [0.75, 8.35, 33.17], [-1.52, 8.75, 33.25], [-2.56, 11.21, 33.25], [-1.64, 13.19, 44.6], [-3.88, 13.67, 44.54], [3.01, 7.91, 44.54], [-4.45, 14.8, 42.63], [-7.48, 8.84, 42.71], [-6.22, 6.32, 42.71], [-1.64, 13.2, 40.81], [-3.87, 13.64, 40.77], [3.0, 7.94, 40.77], [-4.44, 14.8, 38.9], [-7.48, 8.83, 38.9], [-6.23, 6.33, 38.9], [-1.63, 13.2, 36.99], [-3.86, 13.65, 36.99], [3.0, 7.94, 36.99], [-4.42, 14.81, 35.08], [-7.48, 8.86, 35.03], [-6.18, 6.36, 35.1], [-1.46, 13.28, 33.19], [-3.73, 13.57, 33.29], [2.97, 7.97, 33.26]], "largest_force_eV_per_A": 0.075}, "run_times": ["structure search with the learned potential PET-MAD and D3 (213 atoms): 428 s on 16 vCPUs (AMD EPYC).", "r²SCAN+rVV10 potentials and edges of a bulk crystal in our DFT code (6 atoms): 4 s on 16 vCPUs (AMD EPYC).", "HSE06 band edges of a bulk crystal in our DFT code (6 atoms): 10 s on 16 vCPUs (AMD EPYC).", "r²SCAN+rVV10 relaxation of a slab in our DFT code, 3 runs (105 to 213 atoms): 62 to 728 s each on 16 vCPUs (AMD EPYC).", "r²SCAN+rVV10 single point of a slab in our DFT code (213 atoms): 315 s on 60 vCPUs (Intel Xeon).", "r²SCAN+rVV10 single point of a slab in our DFT code, 2 runs (105 to 108 atoms): 93 to 189 s each on 16 vCPUs (AMD EPYC)."]}